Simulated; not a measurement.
{"formula": "LaTi2Zn9", "space_group": "R-3m", "property": "Bader charges", "method": {"name": "r²SCAN, with Bader's analysis of the density", "program": "our DFT code", "known_error": "In our tests on over 100 crystals, our DFT code's and VASP's mean charges of an element differed by 0.01 e in the median, and by about 0.3 e at most, in perchlorates, where our DFT code's match a calculation with all the electrons."}, "notes": ["Sites are numbered by element in the order of the structure's list, and are given only where an element's atoms differ by 0.05 e or more.", "A Bader charge is not an oxidation state: in a salt it's usually smaller, and in an alloy it also counts how the atoms share the space.", "Our own script averages the atoms' charges, and gives any maximum of the density on a bond between two like atoms of a non-metal or metalloid to those atoms.", "Electrons between the atoms, as in an electride, count as an atom's unless the density has a maximum there.", "The remaining notes are on the crystal's structure and ground state.", "r²SCAN can give a metal moments that are too large, or that the real one lacks, and can choose the wrong order."], "caution": "The crystal's structure or ground state is in some doubt; see the notes after the results.", "values": {"mean_charges_e": {"La": 1.33, "Ti": 1.11, "Zn": -0.4}, "charges_of_unlike_sites_e": {"Zn1": -0.4, "Zn2": -0.3, "Zn3": -0.43}, "mean_basin_volumes_Å3": {"La": 21.4, "Ti": 13.6, "Zn": 16.2}}, "structure": {"cell": {"a": 5.19, "c": 25.029}, "sites": [["La", "3a", 0, 0, 0], ["Ti", "6c", 0, 0, 0.1482], ["Zn", "3b", 0, 0, 0.5], ["Zn", "6c", 0, 0, 0.3352], ["Zn", "18h", 0.1629, 0.8371, 0.2459]], "relaxed_in": "r²SCAN", "starting_structure": "a guess, made by putting other elements into a known structure and scaling its cell"}, "ground_state": {"method": "r²SCAN", "program": "our DFT code", "energy_above_hull_meV_per_atom": 31, "magnetic_order": "antiferromagnetic", "kind_of_order_is_decided_in_this_method": false}, "notes_on_the_results": {"notes": ["The remaining notes are on the crystal's structure and ground state.", "The magnetic order is undecided, since the lowest states are too close to rank with confidence."]}, "run_times": {"this_property": ["Our DFT code, r²SCAN single point with Bader charges (24 atoms, 256 k-points, spin-polarised): 81 s on 16 vCPUs (AMD EPYC)."]}}